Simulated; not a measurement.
{"property": "nucleation of a metal on a surface: a small cluster, flat against heaped", "metal": "W", "atoms": 2, "substrate": "monolayer 1T-PtSe₂", "series": ["W clusters on monolayer 1T-PtSe₂, by the number of atoms", "Clusters of 2 atoms on monolayer 1T-PtSe₂, by the metal", "Clusters of 2 W atoms, by the substrate"], "slab": "It's one free-standing layer. Its cell has 48 atoms.", "method": "Plane-wave PAW DFT, with a dipole correction, a 2×2 k-mesh and 0.03 eV of Gaussian smearing, from which the energies are extrapolated to none. r²SCAN+rVV10 (cutoff 570 eV) chose the structures. PBEsol (420 eV) and rev-vdW-DF2 (420 eV) relaxed those again wherever they give a value, with no wider search. Each of these has its own lattice constant. HSE06+D3(BJ) (420 eV) gives single points on r²SCAN+rVV10's structures. In the DFT code each final energy had a search for lower electronic states with collinear spins, which doesn't try every magnetic order. There is no spin–orbit, zero-point or thermal term, and no vibrations were calculated. The free atom is in each method's lowest state, which needn't be the real atom's.", "search": "The learned potentials PET-MAD-S v1.6.0 and PET-OMat-S v1.0.0 (with D3) and a third one relaxed 350 random, grown and altered starts, and any that split or came within 4.3 Å of its periodic image was dropped. r²SCAN+rVV10 at 450 eV on a 1×1 k-mesh shifted off Γ began to relax 19 of their low structures, and went on with 7, of which 3 had the full settings. A potential also chose some of the relaxations' steps, but every structure here ends on DFT's own forces (at most 0.06 eV/Å, or 0.08 in the other relaxed methods).", "definitions": "A cluster is heaped if an atom sits on top of others, or stands over 1.2 Å above one and clearly further from the slab, so an upright one counts. Any other is called flat, and can be tilted, puckered or even three-dimensional. Either may be a saddle. One under which a bond of the slab has parted counts apart, as reacted. Reactions, alloying and defects weren't searched for. But for their difference, the energies are of the lower of flat and heaped, and a positive binding is a gain.", "known_errors": "This method missed our own marks against measurements. In r²SCAN+rVV10, dimers' binding on metals had a median error of 47% (0.09 eV; always guessing the measured median gives 34%), too strong in 6 of 14, with the right sign in 10 of 11 changes over 0.1 eV. Lone atoms' binding, nearly all on metals, had a median error of 26% (0.53 eV; always guessing the measured median gives 15%), too strong in 21 of 26, with the right sign in 48 of 62 changes over 0.1 eV. Whether the flat cluster of six is the lower gave the observed wetting in 50 of 59 pairs, and wrongly said 'wets' in 9 and 'does not wet' in 0, while guessing that metals alone are wetted gets 50. No nitride, silica or passivated face was among these. A search of twice the effort from another seed, on 25 random pairs of this sort, ended over 0.1 eV lower for 8 of 129 structures and as much higher for 1 (by at most 1.2 eV, or 11% of that one's binding against free atoms). It found 6 forms that the first hadn't, and missed 3. With a denser mesh (and a metal one layer thicker) or a wider sheet, the binding per atom of 12 clusters of four against free atoms moved by at most 0.09 eV (2%). Heaped less flat moved by at most 0.11 eV (10% of its mean size), but for one case whose new search missed the lowest heap, by 2.0 eV.", "doubts": ["Some of these results are doubtful; see the notes after them."], "note": "Its flat form's atoms differ in height by 1.6 Å, so that form isn't a level layer.", "energies_eV": {"heaped less flat, for the whole cluster (positive if flat is lower)": {"r²SCAN+rVV10": 0.5, "PBEsol": 0.45, "rev-vdW-DF2": 0.38, "HSE06+D3(BJ)": 0.79}, "binding per atom, against lone adatoms": {"r²SCAN+rVV10": -3.15, "PBEsol": -2.97, "rev-vdW-DF2": -3.02, "HSE06+D3(BJ)": -2.93}, "binding of the last atom, against a lone adatom": {"r²SCAN+rVV10": -6.3, "PBEsol": -5.94, "rev-vdW-DF2": -6.03, "HSE06+D3(BJ)": -5.87}, "energy per atom over the bulk metal": {"r²SCAN+rVV10": 4.95, "PBEsol": 4.92, "rev-vdW-DF2": 4.69}, "binding per atom, against free atoms": {"r²SCAN+rVV10": 3.4, "PBEsol": 4.22, "rev-vdW-DF2": 4.04, "HSE06+D3(BJ)": 3.49}}, "agreement_on_the_sign": {"heaped less flat, for the whole cluster (positive if flat is lower)": "all 4 methods agree", "binding per atom, against lone adatoms": "all 4 methods agree"}, "reacted_over_the_lowest_intact_in_r²SCAN+rVV10_eV": -5.69, "structures_in_r²SCAN+rVV10": {"surface_cell_ang": [[14.74, 0.0], [7.37, 12.76]], "flat": {"shape": "a line", "raised_atoms": 0, "distances_between_neighbours_ang": [2.26], "each_atom's_nearest_in_the_slab_ang": ["Se 2.41, Se 2.58, Se 2.58, Pt 2.73", "Se 2.47"], "heights_over_the_clean_slab's_highest_atom_but_H_ang": [1.11, 2.73], "largest_move_of_a_slab_atom_but_H_ang": 0.58, "bader_charge_e": 1.06, "atoms'_Hirshfeld_moments_muB": [-1.3, 1.9], "moment_of_the_cell_muB": 0.0, "highest_filled_and_lowest_empty_level_on_the_mesh_from_the_vacuum_eV": [-4.36, -4.19], "binding_within_the_cluster_lifted_off_and_frozen_eV": 3.59, "binding_of_that_frozen_cluster_to_the_slab_eV": 3.22, "distance_to_its_periodic_image_ang": 13.5, "atoms_from_its_middle_ang": ["W 0.00 0.78 -0.81", "W 0.00 -0.78 0.81"], "nearest_slab_atoms_ang": ["Se 0.00 -1.51 -1.55", "Se -1.82 2.19 -1.97", "Se 1.83 2.19 -1.97", "Pt 0.00 1.25 -3.50"]}, "heaped": {"shape": "a line", "raised_atoms": 1, "distances_between_neighbours_ang": [2.21], "each_atom's_nearest_in_the_slab_ang": ["Se 4.15", "Se 2.54, Se 2.54, Se 2.54, Pt 2.84"], "heights_over_the_clean_slab's_highest_atom_but_H_ang": [3.67, 1.46], "largest_move_of_a_slab_atom_but_H_ang": 0.1, "bader_charge_e": 0.66, "atoms'_Hirshfeld_moments_muB": [2.6, -1.2], "moment_of_the_cell_muB": 0.0, "highest_filled_and_lowest_empty_level_on_the_mesh_from_the_vacuum_eV": [-4.49, -4.24], "binding_within_the_cluster_lifted_off_and_frozen_eV": 3.69, "binding_of_that_frozen_cluster_to_the_slab_eV": 2.61, "distance_to_its_periodic_image_ang": 14.7, "atoms_from_its_middle_ang": ["W 0.00 0.02 1.10", "W 0.00 -0.02 -1.10"], "nearest_slab_atoms_ang": ["Se 1.86 1.05 -2.46", "Se -1.85 1.05 -2.47", "Se 0.00 -2.16 -2.47", "Pt 0.00 -0.02 -3.94"]}, "reacted": {"shape": "a line", "distances_between_neighbours_ang": [2.42], "each_atom's_nearest_in_the_slab_ang": ["Se 2.30, Pt 2.50, Pt 2.50", "Se 2.44, Se 2.44, Pt 2.51, Se 2.59"], "heights_over_the_clean_slab's_highest_atom_but_H_ang": [-0.45, -0.6], "slab_bonds_parted": {"Pt–Se": 5}, "largest_move_of_a_slab_atom_but_H_ang": 1.9, "bader_charge_e": 2.37, "atoms'_Hirshfeld_moments_muB": [0.0, 0.0], "moment_of_the_cell_muB": 0.0, "highest_filled_and_lowest_empty_level_on_the_mesh_from_the_vacuum_eV": [-5.21, -4.99], "distance_to_its_periodic_image_ang": 12.7, "atoms_from_its_middle_ang": ["W 1.05 0.60 0.07", "W -1.05 -0.60 -0.07"], "nearest_slab_atoms_ang": ["Se 0.38 0.21 2.24", "Se -2.80 0.84 0.82", "Se -0.67 -2.85 0.80", "Pt 1.01 2.87 -0.96", "Pt 3.00 -0.57 -0.96", "Pt -0.13 -0.08 -2.36", "Se -2.56 -1.48 -1.98", "Se 2.87 1.65 -2.21"]}}, "states_in_HSE06+D3(BJ)": {"flat": {"moment_of_the_cell_muB": 0.0, "highest_filled_and_lowest_empty_level_on_the_mesh_from_the_vacuum_eV": [-4.5, -3.97]}, "heaped": {"moment_of_the_cell_muB": 0.0, "highest_filled_and_lowest_empty_level_on_the_mesh_from_the_vacuum_eV": [-4.54, -4.06]}, "clean slab": {"band_edges_from_the_vacuum_on_a_3x3_mesh_through_Gamma_eV": [-6.08, -4.12]}, "D3's_part_of_heaped_less_flat_which_can_jump_with_coordination_eV": 0.19}, "lone_adatom": {"binding_against_the_free_atom_eV": {"r²SCAN+rVV10": 6.55, "PBEsol": 7.19, "rev-vdW-DF2": 7.06, "HSE06+D3(BJ)": 6.42}, "in_r²SCAN+rVV10": {"each_atom's_nearest_in_the_slab_ang": ["Se 2.23, Pt 2.43, Pt 2.43, Pt 2.43"], "heights_over_the_clean_slab's_highest_atom_but_H_ang": [-0.31], "slab_bonds_parted": {"Pt–Se": 3}, "largest_move_of_a_slab_atom_but_H_ang": 1.92, "bader_charge_e": 1.45, "atoms'_Hirshfeld_moments_muB": [0.0], "moment_of_the_cell_muB": 0.0, "highest_filled_and_lowest_empty_level_on_the_mesh_from_the_vacuum_eV": [-5.82, -4.46]}}, "free_atom's_unpaired_electrons": {"r²SCAN+rVV10": 6.0, "PBEsol": 6.0, "rev-vdW-DF2": 6.0, "HSE06+D3(BJ)": 6.0}, "bulk_metal_cohesive_energy_eV": {"r²SCAN+rVV10": 8.35, "PBEsol": 9.14, "rev-vdW-DF2": 8.73}, "clean_slab_in_r²SCAN+rVV10": {"band_edges_from_the_vacuum_on_a_3x3_mesh_through_Gamma_eV": [-5.95, -4.36]}, "notes_on_the_results": {"doubts": ["The lone adatom has reacted with the surface and this cluster hasn't, so its bindings against lone adatoms include the cost of undoing that, and don't say how atoms bind when they meet on the intact surface.", "No structure on an intact surface was found with 1 W, so the energies use the reacted one, and include its reaction.", "With 2 W a reacted structure lies lower in r²SCAN+rVV10, so the intact ones that the energies use are only metastable."]}, "run_times": ["relaxations with a learned potential, and not DFT, 4 runs (49 to 50 atoms): 1 to 15 s each on one shared H100.", "search for a cluster's structures on the learned potential PET-MAD-S v1.6.0, 2 runs (49 to 50 atoms): 153 to 261 s each on 8 vCPUs (AMD EPYC, Intel Xeon).", "search for a cluster's structures on the learned potential PET-OMat-S v1.0.0, 2 runs (49 to 50 atoms): 162 to 324 s each on 8 vCPUs (AMD EPYC, Intel Xeon).", "r²SCAN+rVV10 points of a first look at a cluster, in the DFT code, 10 runs (49 to 50 atoms): 306 to 787 s each on 8 vCPUs (AMD EPYC, AMD EPYC 9755, Intel Xeon).", "r²SCAN+rVV10 points of a first look at a cluster (first steps chosen on PET-MAD-S v1.6.0, corrected to them), in the DFT code, 5 runs (49 to 50 atoms): 288 to 916 s each on 8 vCPUs (AMD EPYC, Intel Xeon).", "r²SCAN+rVV10 points of a first look at a cluster (first steps chosen on PET-OMat-S v1.0.0, corrected to them), in the DFT code, 9 runs (49 to 50 atoms): 380 to 1,815 s each on 8 vCPUs (AMD EPYC, AMD EPYC 9755, Intel Xeon).", "r²SCAN+rVV10 points that relax a cluster (first steps chosen on PET-MAD-S v1.6.0, corrected to them), in the DFT code, 2 runs (50 atoms): 209 to 1,154 s each on 8 vCPUs (AMD EPYC, Intel Xeon).", "r²SCAN+rVV10 points that relax a cluster (first steps chosen on PET-OMat-S v1.0.0, corrected to them), in the DFT code, 4 runs (50 atoms): 246 to 2,779 s each on 8 vCPUs (AMD EPYC, AMD EPYC 9755, Intel Xeon).", "r²SCAN+rVV10 points that relax a cluster, in the DFT code, 2 runs (49 to 50 atoms): 549 to 640 s each on 8 vCPUs (Intel Xeon).", "r²SCAN+rVV10 points that relax a cluster, with the search for lower states, in the DFT code, 2 runs (49 to 50 atoms): 665 to 1,124 s each on 16 vCPUs (AMD EPYC, Intel Xeon).", "r²SCAN+rVV10 points that relax a cluster, with the search for lower states (first steps chosen on PET-MAD-S v1.6.0, corrected to them), in the DFT code (50 atoms): 1,964 s on 16 vCPUs (Intel Xeon).", "r²SCAN+rVV10 points that relax a cluster, with the search for lower states (first steps chosen on PET-OMat-S v1.0.0, corrected to them), in the DFT code (50 atoms): 905 s on 16 vCPUs (AMD EPYC).", "PBEsol points that relax a cluster, with the search for lower states, in the DFT code, 2 runs (49 to 50 atoms): 302 to 1,049 s each on 16 vCPUs (Intel Xeon).", "rev-vdW-DF2 points that relax a cluster, with the search for lower states, in the DFT code, 2 runs (49 to 50 atoms): 134 to 419 s each on 16 vCPUs (AMD EPYC, Intel Xeon).", "HSE06+D3(BJ) single point of a cluster on its slab, with the search for lower states, in the DFT code, 3 runs (49 to 50 atoms): 1,490 to 2,036 s each on 32 vCPUs (AMD EPYC 9755, Intel Xeon).", "r²SCAN+rVV10 single points of a cluster lifted off its slab, with the search for lower states, in the DFT code, 2 runs (2 atoms): 114 to 246 s each on 8 vCPUs (AMD EPYC 9755).", "PBEsol points that relax a cluster, with the search for lower states (first steps chosen on PET-MAD-S v1.6.0, corrected to them), in the DFT code (50 atoms): 459 s on 16 vCPUs (Intel Xeon 6975P-C).", "rev-vdW-DF2 points that relax a cluster, with the search for lower states (first steps chosen on PET-MAD-S v1.6.0, corrected to them), in the DFT code (50 atoms): 429 s on 16 vCPUs (Intel Xeon).", "r²SCAN+rVV10 scan of a sheet's lattice constant in the DFT code (3 atoms): 21 s on 8 vCPUs (AMD EPYC).", "r²SCAN+rVV10 relaxation of a clean slab (48 atoms): 205 s on 16 vCPUs (AMD EPYC).", "test of whether clusters break a slab's bonds, on the learned potential PET-MAD-S v1.6.0 (52 atoms): 107 s on 4 vCPUs (AMD EPYC).", "test of whether clusters break a slab's bonds, on the learned potential PET-OMat-S v1.0.0 (52 atoms): 77 s on 4 vCPUs (AMD EPYC).", "drawing of a cluster's random starts, 14 runs (49 to 54 atoms): 2 to 3 s each on 4 vCPUs (AMD EPYC, Intel Xeon).", "PBEsol scan of a sheet's lattice constant in the DFT code (3 atoms): 13 s on 8 vCPUs (AMD EPYC).", "PBEsol relaxation of a clean slab, 2 runs (48 atoms): 14 to 170 s each on 16 vCPUs (AMD EPYC, Intel Xeon).", "rev-vdW-DF2 scan of a sheet's lattice constant in the DFT code (3 atoms): 20 s on 8 vCPUs (AMD EPYC).", "rev-vdW-DF2 relaxation of a clean slab, 2 runs (48 atoms): 17 to 191 s each on 16 vCPUs (AMD EPYC, Intel Xeon).", "r²SCAN+rVV10 single point of a clean slab, with the search for lower states, in the DFT code (48 atoms): 186 s on 16 vCPUs (AMD EPYC).", "r²SCAN+rVV10 states of a free atom in the DFT code (1 atoms): 43 s on 8 vCPUs (AMD EPYC).", "r²SCAN+rVV10 relaxation of a bulk metal in the DFT code (1 atoms): 11 s on 8 vCPUs (AMD EPYC).", "r²SCAN+rVV10 single point of a clean slab, for its band edges, in the DFT code (48 atoms): 9 s on one H200.", "PBEsol single point of a clean slab, with the search for lower states, in the DFT code (48 atoms): 60 s on 16 vCPUs (AMD EPYC).", "PBEsol states of a free atom in the DFT code (1 atoms): 13 s on 8 vCPUs (AMD EPYC).", "PBEsol relaxation of a bulk metal in the DFT code (1 atoms): 8 s on 8 vCPUs (AMD EPYC).", "rev-vdW-DF2 single point of a clean slab, with the search for lower states, in the DFT code (48 atoms): 66 s on 16 vCPUs (AMD EPYC).", "rev-vdW-DF2 states of a free atom in the DFT code (1 atoms): 30 s on 8 vCPUs (AMD EPYC).", "rev-vdW-DF2 relaxation of a bulk metal in the DFT code (1 atoms): 12 s on 8 vCPUs (AMD EPYC).", "HSE06+D3(BJ) single point of a clean slab, with the search for lower states, in the DFT code (48 atoms): 43 s on one H200.", "HSE06+D3(BJ) states of a free atom in the DFT code (1 atoms): 27 s on 8 vCPUs (AMD EPYC).", "HSE06+D3(BJ) single point of a clean slab, for its band edges, in the DFT code (48 atoms): 16 s on one H200."]}